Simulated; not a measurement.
{"formula": "Mg4B6O12Se", "space_group": "I-43m", "property": "effective masses", "method": {"name": "r²SCAN without spin–orbit coupling or phonons, as the bare bands' conductivity masses, averaged over each edge's carriers at 300 K", "program": "The DFT code and BoltzTraP2 26.3.1", "known_error": "We have no test on bands as narrow as its holes', whose masses depend strongly on the functional, and whose real carriers often hop as small polarons, while in our tests the electrons' masses of 12 semiconductors were 8% off HSE06's."}, "notes": ["The distance to the next band is the least at one k-point, among the states within 0.1 eV of the edge.", "Spin–orbit coupling splits a degenerate valence top, and in our tests on nine cubic crystals made the holes' density-of-states mass 1.8 times lighter.", "The remaining notes are on the crystal's structure and ground state.", "The gap in r²SCAN is typically 20 to 30% too narrow, by our tests."], "structure": {"cell": {"a": 7.729}, "sites": [["Mg", "8c", 0.1868, 0.1868, 0.1868], ["B", "12d", 0.25, 0.5, 0], ["O", "24g", 0.1461, 0.1461, 0.4339], ["Se", "2a", 0, 0, 0]], "relaxed_in": "r²SCAN", "starting_structure": "a guess, made by putting other elements into another crystal's structure, and relaxing or resizing it with learned potentials"}, "values": {"electron_mass_mₑ": 0.48, "electron_density_of_states_mass_mₑ": 0.47, "effective_density_of_conduction_states_at_300_K_per_cm3": 8.2e+18, "conduction_bottom_at": "Γ", "distance_to_the_next_conduction_band_eV": 2.31, "hole_mass_mₑ": 3.6, "hole_density_of_states_mass_mₑ": 6.7, "effective_density_of_valence_states_at_300_K_per_cm3": 4.4e+20, "valence_top_at": "Γ", "distance_to_the_next_valence_band_eV": 0.0}, "ground_state": {"method": "r²SCAN", "program": "dft", "energy_above_hull_meV_per_atom": 0, "magnetic_order": "none"}, "notes_on_the_results": {"notes": ["Three bands meet at the valence top."]}, "run_times": {"this_property": ["r²SCAN single point with band energies, 3 runs (23 atoms, 4×4×4 k-mesh): from 10 s (bands at 8 k-points) to 19 s (bands at 31 k-points) on 4 vCPUs (AMD EPYC), summing to 42 s.", "r²SCAN single point with band energies, 3 runs (23 atoms, 4×4×4 k-mesh): from 20 s (bands at 65 k-points) to 26 s (bands at 320 k-points) on 16 vCPUs (AMD EPYC), summing to 66 s.", "BoltzTraP2, band interpolation and Boltzmann transport (23 atoms, 4 bands, 100 irreducible k-points): 6 s on 4 vCPUs (AMD EPYC).", "Together these used 21 vCPU-minutes."]}}